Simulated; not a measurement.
{"series": "Ru at the Σ7 (321)[-111] symmetric tilt boundary of fcc metals", "what_changes": "the host", "about": "These values are gathered from the members' own records, and the series may have further members that aren't given here. A pair of members is compared in the methods that have both. The methods disagree on it if two put it in opposite orders, each by more than any stated margin, and it's otherwise too close to tell if one is within that margin. Signs are counted likewise. A percentage is null where the mean size is within the margin. Agreement between methods doesn't show that they're right.", "quantities": [{"quantity": "segregation energy, in eV: the guest's lowest form at the boundary less its lowest in the bulk, so negative where it's bound", "methods_and_checks": ["r²SCAN relaxations, from a learned potential's search, with the other methods as single points on those structures, scaled to their own lattices. They're at 0 K, with one guest in a small periodic cell. In our tests on 14 cases in metals, twice the area moved the lowest segregation energy by 0.04 eV on average (6% of the mean size, and at most 0.20 eV), and the change in the work of separation by 0.05 eV on average (5% of the mean size, and at most 0.39 eV). Harder searches on other potentials found a form over 0.05 eV lower, in the bulk or at the boundary, in none of 40 random cases, and on the faces in 1 of 40. This sort missed its lab check, of segregation energies in metals. Differences between guests' enthalpies in one metal were off by 0.43 eV, or 139% of their measured size. The median of three of our higher-energy boundaries stood for a polycrystal. Ours is the lowest site's energy at 0 K, while a measurement is made hot, and averages over many sites."], "members": [{"member": "Cu", "r²SCAN": -0.15, "PBEsol": -0.14, "RPBE": -0.03}, {"member": "Rh", "r²SCAN": -0.05, "PBEsol": -0.03, "RPBE": -0.05}, {"member": "Ir", "r²SCAN": -0.03, "PBEsol": -0.03, "RPBE": -0.03}], "agreement": {"margin": 0.05, "all methods": {"on_each_member's_sign": {"agree": 0, "disagree": 0, "too_close_to_tell": 3}, "on_each_pair's_order": {"agree": 0, "disagree": 0, "too_close_to_tell": 3}}, "PBEsol against r²SCAN": {"on_each_member's_sign": {"agree": 1, "disagree": 0, "too_close_to_tell": 2}, "on_each_pair's_order": {"agree": 2, "disagree": 0, "too_close_to_tell": 1}, "mean_difference": 0.01, "mean_absolute_difference_as_percent_of_the_mean_size": 13.0, "mean_absolute_difference_in_changes_between_members_as_percent_of_their_mean_size": 16.7}, "RPBE against r²SCAN": {"on_each_member's_sign": {"agree": 0, "disagree": 0, "too_close_to_tell": 3}, "on_each_pair's_order": {"agree": 0, "disagree": 0, "too_close_to_tell": 3}, "mean_difference": 0.04, "mean_absolute_difference_as_percent_of_the_mean_size": 52.2, "mean_absolute_difference_in_changes_between_members_as_percent_of_their_mean_size": 100.0}}}, {"quantity": "change in the ideal work of separation, in eV for each guest, when the boundary is parted into two free faces, with the guest in its lowest form on or just under either face", "methods_and_checks": ["r²SCAN relaxations, from a learned potential's search, with the other methods as single points on those structures, scaled to their own lattices. They're at 0 K, with one guest in a small periodic cell. In our tests on 14 cases in metals, twice the area moved the lowest segregation energy by 0.04 eV on average (6% of the mean size, and at most 0.20 eV), and the change in the work of separation by 0.05 eV on average (5% of the mean size, and at most 0.39 eV). Harder searches on other potentials found a form over 0.05 eV lower, in the bulk or at the boundary, in none of 40 random cases, and on the faces in 1 of 40. This sort passed its lab check, of the sign of a guest's effect on cohesion in metals. Most of those measurements are loose, and the size of the change is unchecked."], "members": [{"member": "Cu", "r²SCAN": 0.11, "PBEsol": 0.11, "RPBE": -0.01}, {"member": "Rh", "note": "In r²SCAN, on the faces, the cell without the guest is magnetic, which may be an artefact.", "r²SCAN": -0.01, "PBEsol": -0.05, "RPBE": -0.04}, {"member": "Ir", "r²SCAN": -0.05, "PBEsol": -0.04, "RPBE": -0.04}], "agreement": {"margin": 0.05, "all methods": {"on_each_member's_sign": {"agree": 0, "disagree": 0, "too_close_to_tell": 3}, "on_each_pair's_order": {"agree": 0, "disagree": 0, "too_close_to_tell": 3}}, "PBEsol against r²SCAN": {"on_each_member's_sign": {"agree": 1, "disagree": 0, "too_close_to_tell": 2}, "on_each_pair's_order": {"agree": 2, "disagree": 0, "too_close_to_tell": 1}, "mean_difference": -0.01, "mean_absolute_difference_as_percent_of_the_mean_size": 29.4, "mean_absolute_difference_in_changes_between_members_as_percent_of_their_mean_size": 31.2}, "RPBE against r²SCAN": {"on_each_member's_sign": {"agree": 0, "disagree": 0, "too_close_to_tell": 3}, "on_each_pair's_order": {"agree": 0, "disagree": 0, "too_close_to_tell": 3}, "mean_difference": -0.0467, "mean_absolute_difference_as_percent_of_the_mean_size": 94.1, "mean_absolute_difference_in_changes_between_members_as_percent_of_their_mean_size": 81.2}}}]}